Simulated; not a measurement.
{"material": "P6₃/mmc MoSe₂(0001) on P6₃/mmc GaS(0001)", "family": "junctions of semiconductors and insulators", "design": {"substrate": "GaS", "film": "MoSe2", "fit": 1}, "method": "One abrupt interface between two stoichiometric slabs in vacuum, at 0 K, with the film strained to the substrate. Indices are on the axes of each space group's standard setting. Each crystal was relaxed beforehand in r²SCAN+rVV10 in VASP. The learned potential PET-MAD ranked its faces and endings, and with D3 chose the arrangement, and but for magnetic metals and some other magnets set the film's thinning and inner displacements and each slab's far face, which DFT holds as they are. r²SCAN+rVV10 in our DFT code (PAW, 480 eV, dipole correction) relaxed up to 6 Å on each side of the interface, and the same atoms of each slab alone, for up to three pairs of endings. The values are those of the pair with the highest work of separation less the cost of its two cuts, which is the potential's less what the bare slabs gain in DFT. Band edges are those of the unstrained bulk crystals in HSE06, plus any spin–orbit shift from r²SCAN in VASP, lined up by the atoms' potentials in each slab's middle, and followed to the interface along any field there.", "check_against_measurements": {"summary": "The valence offsets were compared with published measurements on 103 pairs, whatever face was measured, and the conduction offsets on 40, many of them derived from measured gaps. They were 0.91 and 0.93 eV off (root mean square). Half of the valence offsets were within 0.38 eV, but 19 missed by over 1 eV, and the worst by 3.9 eV. Sorted afterwards, those with a face that is said to be made neutral by a partly filled plane, or with a warning of a field, did no better than predicting no change, and those with a gap of over 6 eV were about 1.2 eV off. The work and the dipole are unchecked. About a fifth of the library was added after this comparison: most of its magnets, ordered alloys and semimetals, every crystal of over 24 atoms, and those with Pr, Nd or a noble gas.", "properties": {"valence offset": {"bar": "missed, with a mean error in a change of 0.92 eV, against a bar of 0.35 and 1.76 for predicting no change", "least_change_taken_as_resolved": "0.95 eV"}, "conduction offset": {"bar": "missed, with a mean error in a change of 0.70 eV, against a bar of 0.35 and 1.42 for predicting no change", "least_change_taken_as_resolved": "0.95 eV"}}}, "warnings": ["Nothing tests how far the two crystals would react in time, or whether this interface could be grown. Other faces, endings or oxygen contents can give very different values."], "substrate": {"formula": "GaS", "space_group": "P6_3/mmc", "lattice_lengths_A": [3.578, 3.578, 15.471], "face": "(0001)", "cells_in_the_ending": 1, "outer_planes_before_relaxing": "S, Ga at 1.1 Å", "on_the_relaxed_bare_face": "each element's outermost atom lies at a depth of 0.0 Å for S and 1.1 Å for Ga", "hse06_gap_eV": 2.28, "r2scan_rvv10_gap_without_spin_orbit_coupling_eV": 1.82, "spin_orbit_coupling_included": true, "bare_ionisation_energy_eV": 6.06, "bare_electron_affinity_eV": 3.79}, "film": {"formula": "MoSe2", "space_group": "P6_3/mmc", "lattice_lengths_A": [3.31, 3.31, 13.126], "face": "(0001)", "cells_in_the_ending": 1, "outer_planes_before_relaxing": "Se, Mo at 1.7 Å", "on_the_relaxed_bare_face": "each element's outermost atom lies at a depth of 0.0 Å for Se and 1.7 Å for Mo", "note": "The lattice lengths are the unstrained crystal's, and the bare levels the strained film's.", "hse06_gap_eV": 1.4, "r2scan_rvv10_gap_without_spin_orbit_coupling_eV": 1.0, "spin_orbit_coupling_included": true, "bare_ionisation_energy_eV": 5.18, "bare_electron_affinity_eV": 3.78}, "fit": "9 cells of MoSe₂(0001) on 7 of GaS(0001), with [1-210] along [5-4-10], in 77.6 Å² and 192 atoms; the film is strained by −4.7% and −4.7% in the plane and +3.0% along its normal", "values": {"valence_offset_eV": 0.91, "conduction_offset_eV": 0.03, "work_of_separation_J_per_m2": 0.27, "shortest_distance_across_A": 3.52, "interface_dipole_eV": 0.02, "alignment": "between types I and II, as the two conduction edges are nearly level"}, "standard_errors": {}, "definitions": {"valence_offset_eV": "The film's valence edge less the substrate's.", "conduction_offset_eV": "The film's conduction edge less the substrate's.", "work_of_separation_J_per_m2": "The energy to part the interface into two relaxed slabs, with the film still strained.", "shortest_distance_across_A": "The shortest distance between an atom of the substrate and one of the film.", "interface_dipole_eV": "How far joining raises the film's levels against the substrate's, from where a common vacuum level puts them."}, "search": ["the learned potential PET-MAD, with D3's dispersion, relaxed 32 placings, and has a work of separation of 0.33 J/m² for this one", "GaS ends, before relaxing and in one cell of its face, in S, Ga at 1.1 Å", "MoSe₂ ends, before relaxing and in one cell of its face, in Se, Mo at 1.7 Å"], "other_endings": [], "bonding": "shortest distance across 3.52 Å (Se–S, the film's atom first); contacts within 1.17 times their covalent radii and 0.7 Å of both atoms' shortest: none", "structure": {"cell_A": [[-1.789, 9.297, 0.0], [-7.157, -6.198, 0.0], [0.0, 0.0, 60.48]], "symbols": "S Ga Ga S S Ga Ga S S Ga Ga S S Ga Ga S S Ga Ga S S Ga Ga S S Ga Ga S S Ga Ga S S Ga Ga S S Ga Ga S S Ga Ga S S Ga Ga S S Ga Ga S S Ga Ga S S Ga Ga S S Ga Ga S S Ga Ga S S Ga Ga S S Ga Ga S S Ga Ga S S Ga Ga S Se Mo Se Se Mo Se Se Mo Se Se Mo Se Se Mo Se Se Mo Se Se Mo Se Se Mo Se Se Mo Se Se Mo Se Se Mo Se Se Mo Se Se Mo Se Se Mo Se Se Mo Se Se Mo Se Se Mo Se Se Mo Se Se Mo Se Se Mo Se Se Mo Se Se Mo Se Se Mo Se Se Mo Se Se Mo Se Se Mo Se Se Mo Se Se Mo Se Se Mo Se Se Mo Se Se Mo Se Se Mo Se Se Mo Se Se Mo Se Se Mo Se Se Mo Se", "substrate_atoms": 84, "positions_from_the_learned_potential_A": [[-5.37, -1.03, 6.68], [-3.58, -2.06, 7.76], [-3.58, -2.07, 10.2], [-5.37, -1.03, 11.28], [-3.58, -2.07, 14.43], [-5.37, -1.03, 15.5], [-5.37, -1.03, 17.94], [-3.58, -2.07, 19.01], [-5.37, -1.03, 22.17], [-3.58, -2.07, 23.24], [-3.57, -2.07, 25.68], [-5.36, -1.03, 26.75], [-7.16, 2.07, 6.68], [-5.37, 1.04, 7.76], [-5.37, 1.03, 10.2], [-7.16, 2.07, 11.28], [-5.37, 1.03, 14.43], [-7.16, 2.07, 15.5], [-7.16, 2.07, 17.94], [-5.37, 1.03, 19.01], [-7.16, 2.07, 22.17], [-5.37, 1.03, 23.24], [-5.37, 1.04, 25.68], [-7.17, 2.07, 26.75], [-3.58, 2.07, 6.68], [-1.79, 1.04, 7.76], [-1.79, 1.03, 10.2], [-3.58, 2.07, 11.28], [-1.79, 1.03, 14.43], [-3.58, 2.07, 15.5], [-3.58, 2.07, 17.94], [-1.79, 1.03, 19.01], [-3.58, 2.07, 22.17], [-1.79, 1.03, 23.24], [-1.79, 1.03, 25.69], [-3.58, 2.07, 26.77], [-5.37, 5.17, 6.68], [-3.58, 4.13, 7.76], [-3.58, 4.13, 10.2], [-5.37, 5.16, 11.28], [-3.58, 4.13, 14.43], [-5.37, 5.16, 15.5], [-5.37, 5.16, 17.94], [-3.58, 4.13, 19.01], [-5.37, 5.16, 22.17], [-3.58, 4.13, 23.24], [-3.58, 4.13, 25.68], [-5.37, 5.17, 26.77], [-7.16, -4.13, 6.68], [-7.16, 4.13, 7.76], [-7.15, 4.13, 10.2], [-7.16, -4.13, 11.28], [-7.16, 4.13, 14.43], [-7.16, -4.13, 15.5], [-7.16, -4.13, 17.94], [-7.16, 4.13, 19.01], [-7.16, -4.13, 22.17], [-7.16, 4.13, 23.24], [-7.15, 4.14, 25.68], [-7.15, -4.14, 26.77], [-1.79, 5.17, 6.68], [-7.16, -2.06, 7.76], [-7.15, -2.07, 10.2], [-1.79, 5.16, 11.28], [-7.16, -2.07, 14.43], [-1.79, 5.16, 15.5], [-1.79, 5.16, 17.94], [-7.16, -2.07, 19.01], [-1.79, 5.16, 22.17], [-7.16, -2.07, 23.24], [-7.15, -2.08, 25.68], [-1.78, 5.15, 26.75], [-1.79, -1.03, 6.68], [-1.79, 7.23, 7.76], [-1.79, 7.23, 10.2], [-1.79, -1.03, 11.28], [-1.79, 7.23, 14.43], [-1.79, -1.03, 15.5], [-1.79, -1.03, 17.94], [-1.79, 7.23, 19.01], [-1.79, -1.03, 22.17], [-1.79, 7.23, 23.24], [-1.79, 7.22, 25.68], [-1.79, -1.04, 26.77], [-7.74, 3.14, 53.8], [-0.59, -0.3, 52.09], [-7.75, 3.14, 50.39], [-0.59, -0.3, 47.06], [-7.75, 3.14, 45.35], [-0.59, -0.31, 43.64], [-7.75, 3.14, 40.31], [-0.59, -0.31, 38.59], [-7.75, 3.14, 36.88], [-0.59, -0.31, 33.56], [-7.74, 3.13, 31.86], [-0.58, -0.31, 30.14], [-1.78, 1.08, 53.8], [-3.57, 0.73, 52.09], [-1.78, 1.07, 50.39], [-3.57, 0.73, 47.06], [-1.78, 1.07, 45.35], [-3.57, 0.73, 43.64], [-1.78, 1.07, 40.31], [-3.57, 0.73, 38.59], [-1.78, 1.07, 36.88], [-3.57, 0.72, 33.56], [-1.78, 1.07, 31.85], [-3.57, 0.71, 30.14], [-4.76, 2.11, 53.8], [-6.55, 1.76, 52.09], [-4.76, 2.11, 50.39], [-6.55, 1.76, 47.06], [-4.77, 2.1, 45.35], [-6.55, 1.76, 43.64], [-4.77, 2.1, 40.31], [-6.55, 1.76, 38.59], [-4.77, 2.1, 36.88], [-6.55, 1.76, 33.56], [-4.76, 2.1, 31.86], [-6.54, 1.75, 30.16], [-6.55, -3.05, 53.8], [-1.18, 2.8, 52.09], [-6.55, -3.06, 50.39], [-1.19, 2.79, 47.06], [-6.55, -3.06, 45.35], [-1.19, 2.79, 43.64], [-6.56, -3.06, 40.31], [-1.19, 2.79, 38.59], [-6.56, -3.06, 36.88], [-1.19, 2.79, 33.56], [-6.56, -3.07, 31.86], [-1.19, 2.8, 30.14], [-2.38, 4.18, 53.8], [-4.17, 3.83, 52.09], [-2.38, 4.17, 50.39], [-4.17, 3.83, 47.06], [-2.38, 4.17, 45.35], [-4.17, 3.83, 43.64], [-2.38, 4.17, 40.31], [-4.17, 3.83, 38.59], [-2.38, 4.17, 36.88], [-4.17, 3.82, 33.56], [-2.38, 4.17, 31.86], [-4.16, 3.82, 30.14], [-5.36, 5.21, 53.8], [-5.36, -4.43, 52.09], [-5.36, 5.21, 50.39], [-5.36, -4.44, 47.06], [-5.36, 5.2, 45.35], [-5.36, -4.44, 43.64], [-5.36, 5.2, 40.31], [-5.36, -4.44, 38.59], [-5.36, 5.2, 36.88], [-5.36, -4.44, 33.56], [-5.36, 5.2, 31.85], [-5.36, -4.44, 30.14], [-7.15, 0.04, 53.8], [-1.78, 5.9, 52.09], [-7.15, 0.04, 50.39], [-1.78, 5.89, 47.06], [-7.15, 0.04, 45.35], [-1.78, 5.89, 43.64], [-7.15, 0.04, 40.31], [-1.78, 5.89, 38.59], [-7.15, 0.04, 36.88], [-1.79, 5.89, 33.56], [-7.15, 0.03, 31.87], [-1.78, 5.9, 30.16], [-2.97, 7.28, 53.8], [-2.97, -2.37, 52.09], [-2.97, 7.27, 50.39], [-2.98, -2.37, 47.06], [-2.98, 7.27, 45.35], [-2.98, -2.37, 43.64], [-2.98, 7.27, 40.31], [-2.98, -2.37, 38.59], [-2.98, 7.27, 36.88], [-2.98, -2.38, 33.56], [-2.98, 7.27, 31.86], [-2.98, -2.38, 30.14], [-4.17, -0.99, 53.8], [-5.96, -1.33, 52.09], [-4.17, -0.99, 50.39], [-5.96, -1.34, 47.06], [-4.17, -1.0, 45.35], [-5.96, -1.34, 43.64], [-4.17, -0.99, 40.31], [-5.96, -1.34, 38.59], [-4.17, -0.99, 36.88], [-5.96, -1.35, 33.56], [-4.17, -1.0, 31.86], [-5.97, -1.35, 30.16]], "relaxed_positions_A": [[-5.37, -1.03, 6.68], [-3.58, -2.06, 7.76], [-3.58, -2.07, 10.2], [-5.37, -1.03, 11.28], [-3.58, -2.07, 14.43], [-5.37, -1.03, 15.5], [-5.37, -1.03, 17.94], [-3.58, -2.07, 19.01], [-5.37, -1.03, 22.17], [-3.58, -2.07, 23.24], [-3.57, -2.07, 25.67], [-5.36, -1.03, 26.73], [-7.16, 2.07, 6.68], [-5.37, 1.04, 7.76], [-5.37, 1.03, 10.2], [-7.16, 2.07, 11.28], [-5.37, 1.03, 14.43], [-7.16, 2.07, 15.5], [-7.16, 2.07, 17.94], [-5.37, 1.03, 19.01], [-7.16, 2.07, 22.17], [-5.37, 1.03, 23.23], [-5.36, 1.04, 25.67], [-7.16, 2.07, 26.73], [-3.58, 2.07, 6.68], [-1.79, 1.04, 7.76], [-1.79, 1.03, 10.2], [-3.58, 2.07, 11.28], [-1.79, 1.03, 14.43], [-3.58, 2.07, 15.5], [-3.58, 2.07, 17.94], [-1.79, 1.03, 19.01], [-3.58, 2.07, 22.17], [-1.79, 1.03, 23.24], [-1.79, 1.03, 25.68], [-3.58, 2.07, 26.75], [-5.37, 5.17, 6.68], [-3.58, 4.13, 7.76], [-3.58, 4.13, 10.2], [-5.37, 5.16, 11.28], [-3.58, 4.13, 14.43], [-5.37, 5.16, 15.5], [-5.37, 5.16, 17.94], [-3.58, 4.13, 19.01], [-5.37, 5.16, 22.17], [-3.58, 4.13, 23.24], [-3.58, 4.13, 25.67], [-5.37, 5.16, 26.75], [-7.16, -4.13, 6.68], [-7.16, 4.13, 7.76], [-7.15, 4.13, 10.2], [-7.16, -4.13, 11.28], [-7.16, 4.13, 14.43], [-7.16, -4.13, 15.5], [-7.16, -4.13, 17.94], [-7.16, 4.13, 19.01], [-7.16, -4.13, 22.17], [-7.16, 4.13, 23.24], [-7.15, 4.14, 25.67], [-7.15, -4.13, 26.75], [-1.79, 5.17, 6.68], [-7.16, -2.06, 7.76], [-7.15, -2.07, 10.2], [-1.79, 5.16, 11.28], [-7.16, -2.07, 14.43], [-1.79, 5.16, 15.5], [-1.79, 5.16, 17.94], [-7.16, -2.07, 19.01], [-1.79, 5.16, 22.17], [-7.16, -2.07, 23.23], [-7.15, -2.07, 25.67], [-1.79, 5.15, 26.73], [-1.79, -1.03, 6.68], [-1.79, 7.23, 7.76], [-1.79, 7.23, 10.2], [-1.79, -1.03, 11.28], [-1.79, 7.23, 14.43], [-1.79, -1.03, 15.5], [-1.79, -1.03, 17.94], [-1.79, 7.23, 19.01], [-1.79, -1.03, 22.17], [-1.79, 7.23, 23.23], [-1.8, 7.23, 25.67], [-1.79, -1.04, 26.75], [-7.75, 3.14, 53.8], [-0.59, -0.31, 52.09], [-7.75, 3.14, 50.39], [-0.59, -0.31, 47.06], [-7.75, 3.13, 45.35], [-0.59, -0.31, 43.64], [-7.75, 3.13, 40.3], [-0.59, -0.31, 38.59], [-7.75, 3.13, 36.88], [-0.58, -0.31, 33.59], [-7.74, 3.13, 31.88], [-0.58, -0.31, 30.17], [-1.78, 1.07, 53.8], [-3.57, 0.73, 52.09], [-1.78, 1.07, 50.39], [-3.57, 0.72, 47.06], [-1.78, 1.07, 45.35], [-3.57, 0.72, 43.64], [-1.79, 1.07, 40.3], [-3.57, 0.72, 38.59], [-1.79, 1.07, 36.88], [-3.56, 0.72, 33.59], [-1.78, 1.07, 31.88], [-3.57, 0.72, 30.17], [-4.76, 2.1, 53.8], [-6.55, 1.76, 52.09], [-4.77, 2.1, 50.39], [-6.56, 1.76, 47.06], [-4.77, 2.1, 45.35], [-6.56, 1.76, 43.64], [-4.77, 2.1, 40.3], [-6.56, 1.76, 38.59], [-4.77, 2.1, 36.88], [-6.54, 1.76, 33.6], [-4.76, 2.1, 31.88], [-6.54, 1.75, 30.18], [-6.55, -3.06, 53.8], [-1.19, 2.79, 52.09], [-6.55, -3.06, 50.39], [-1.19, 2.79, 47.06], [-6.56, -3.07, 45.35], [-1.19, 2.79, 43.64], [-6.56, -3.07, 40.3], [-1.19, 2.79, 38.59], [-6.56, -3.07, 36.88], [-1.19, 2.79, 33.59], [-6.55, -3.07, 31.88], [-1.19, 2.79, 30.17], [-2.38, 4.17, 53.8], [-4.17, 3.82, 52.09], [-2.38, 4.17, 50.39], [-4.17, 3.82, 47.06], [-2.38, 4.16, 45.35], [-4.17, 3.82, 43.64], [-2.38, 4.17, 40.3], [-4.17, 3.82, 38.59], [-2.38, 4.16, 36.88], [-4.16, 3.82, 33.59], [-2.38, 4.17, 31.88], [-4.16, 3.82, 30.17], [-5.36, 5.2, 53.8], [-5.36, -4.44, 52.09], [-5.36, 5.2, 50.39], [-5.36, -4.44, 47.06], [-5.36, 5.2, 45.35], [-5.36, -4.44, 43.64], [-5.36, 5.2, 40.3], [-5.36, -4.44, 38.59], [-5.36, 5.2, 36.88], [-5.35, -4.44, 33.59], [-5.36, 5.2, 31.88], [-5.36, -4.44, 30.17], [-7.15, 0.04, 53.8], [-1.78, 5.89, 52.09], [-7.15, 0.04, 50.39], [-1.78, 5.89, 47.06], [-7.15, 0.03, 45.35], [-1.78, 5.89, 43.64], [-7.15, 0.03, 40.3], [-1.78, 5.89, 38.59], [-7.15, 0.03, 36.88], [-1.78, 5.89, 33.6], [-7.15, 0.04, 31.9], [-1.78, 5.9, 30.18], [-2.98, 7.27, 53.8], [-2.98, -2.37, 52.09], [-2.98, 7.27, 50.39], [-2.98, -2.38, 47.06], [-2.98, 7.26, 45.35], [-2.98, -2.38, 43.64], [-2.98, 7.26, 40.3], [-2.98, -2.38, 38.59], [-2.98, 7.26, 36.88], [-2.97, -2.38, 33.59], [-2.97, 7.27, 31.88], [-2.97, -2.37, 30.17], [-4.17, -0.99, 53.8], [-5.96, -1.34, 52.09], [-4.17, -1.0, 50.39], [-5.96, -1.34, 47.06], [-4.17, -1.0, 45.35], [-5.96, -1.34, 43.64], [-4.17, -1.0, 40.3], [-5.96, -1.34, 38.59], [-4.17, -1.0, 36.88], [-5.95, -1.35, 33.6], [-4.17, -1.0, 31.88], [-5.96, -1.35, 30.18]], "largest_force_eV_per_A": 0.031}, "notes_on_the_results": {"warnings": ["In the slab of MoSe₂, the elements' potentials have shifted from the bulk's by amounts that differ by 0.30 eV, and their mean places its edges."]}, "run_times": ["structure search with the learned potential PET-MAD and D3 (192 atoms): 403 s on 16 vCPUs (AMD EPYC).", "r²SCAN+rVV10 potentials and edges of a bulk crystal in our DFT code, 2 runs (6 to 8 atoms): 5 s each on 16 vCPUs (AMD EPYC).", "HSE06 band edges of a bulk crystal in our DFT code, 2 runs (6 to 8 atoms): 5 to 9 s each on 16 vCPUs (AMD EPYC).", "r²SCAN+rVV10 relaxation of a slab in our DFT code, 3 runs (84 to 192 atoms): 21 to 547 s each on 16 vCPUs (AMD EPYC, Intel Xeon).", "r²SCAN+rVV10 single point of a slab in our DFT code (192 atoms): 293 s on 60 vCPUs (AMD EPYC).", "r²SCAN+rVV10 single point of a slab in our DFT code, 2 runs (84 to 108 atoms): 43 to 247 s each on 16 vCPUs (AMD EPYC)."]}